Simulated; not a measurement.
{"formula": "Mg2Pd3Ag", "space_group": "P-3m1", "property": "orbital make-up of the electronic states", "method": {"name": "r²SCAN, with Löwdin's projections of the states", "program": "our DFT code", "known_error": "In our tests on 61 crystals, our DFT code and VASP agreed within 0.05 eV on a centre and 1 point on a share nine times in ten, but another choice of orbitals often changes a share by 10 to 60% of itself, and typically moves a centre by 0.1 eV, or by 0.3 for an early metal's d and 0.7 for a metal's p."}, "notes": ["Our DFT code projects the states on free atoms' orbitals, made orthogonal by Löwdin's method, and our own script averages over energy, so counts and shares are approximate.", "A shell's centre is the mean energy of the middle 80% of its filled states, over all its element's atoms, and its marks are the means around their 10% and 90% points. Its count includes its share of the bonds, so a formally empty shell has one too.", "Energies are from the Fermi level, and states are counted down to −12 eV. A shell may have gaps between its marks, so its centre is a mean and needn't be a level. Weight in a distant band can pull a mark far out, and the centre too.", "Densities of states are of both spins, and are converged to about 5%, except beside narrow peaks and in dips. Those at the Fermi level are averaged over about 0.1 eV, so beside a steep edge they take in its tail."], "caution": "Some of these results are doubtful; see the notes after them.", "values": {"filled_shells": {"Pd 4d": {"electrons_per_atom": 9.6, "centre_eV": -2.94, "lower_mark_eV": -4.7, "upper_mark_eV": -1.8}, "Ag 4d": {"electrons_per_atom": 9.8, "centre_eV": -4.82, "lower_mark_eV": -5.6, "upper_mark_eV": -2.4}}, "states_at_the_fermi_level_per_eV_per_atom": 0.29, "mean_states_per_eV_per_atom_in_ranges_from_the_fermi_level": {"−1.5 to 0 eV": 0.3, "−0.3 to 0 eV": 0.21, "0 to 0.3 eV": 0.34, "0 to 1.5 eV": 0.32}, "shares_at_the_fermi_level_percent": {"Pd 4d": 32, "Ag 4d": 2, "the rest": 66}, "states_at_the_fermi_level_per_eV_per_atom_of_its_element": {"Pd 4d": 0.19, "Ag 4d": 0.033}}, "structure": {"cell": {"a": 4.458, "c": 5.483}, "sites": [["Mg", "2d", "1/3", "2/3", 0.1811], ["Pd", "1a", 0, 0, 0], ["Pd", "2d", "1/3", "2/3", 0.6846], ["Ag", "1b", 0, 0, 0.5]], "relaxed_in": "r²SCAN", "starting_structure": "a guess, made by putting other elements into another crystal's structure, and relaxing or resizing it with learned potentials"}, "ground_state": {"method": "r²SCAN", "program": "our DFT code", "energy_above_hull_meV_per_atom": 1, "magnetic_order": "none"}, "notes_on_the_results": {"notes": ["Within 1.5 eV of the Fermi level the density of states, per eV and atom and averaged over about 0.1 eV, is highest (1.04) at the lower end of that range. Within 1.5 eV of the Fermi level it is lowest (0.18) at −0.30 eV.", "The rest of the states lies in shells that aren't named, such as most elements' outer s, or in no orbital, as between the atoms. At the Fermi level it is so large that the named shells are a poor description. Most metals' empty p shells aren't projected on, so their neighbours' counts and shares take in part of that weight."]}, "run_times": {"this_property": ["Our DFT code, r²SCAN single point with density of states (6 atoms, 567 k-points, 3,468-point k-mesh for the density of states): 15 s on 16 vCPUs (AMD EPYC)."]}}